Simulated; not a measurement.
{"material": "Fm-3m SrF₂(110) on Fddd Sc₂Te₃(001)", "family": "junctions of semiconductors and insulators", "design": {"substrate": "Sc2Te3", "film": "SrF2", "fit": 1}, "method": "One abrupt interface between two stoichiometric slabs in vacuum, at 0 K, with the film strained to the substrate. Indices are on the axes of each space group's standard setting. Each crystal was relaxed beforehand in r²SCAN+rVV10 in VASP. The learned potential PET-MAD ranked its faces and endings, and with D3 chose the arrangement, and but for magnetic metals and some other magnets set the film's thinning and inner displacements and each slab's far face, which DFT holds as they are. r²SCAN+rVV10 in our DFT code (PAW, 480 eV, dipole correction) relaxed up to 6 Å on each side of the interface, and the same atoms of each slab alone, for up to three pairs of endings. The values are those of the pair with the highest work of separation less the cost of its two cuts, which is the potential's less what the bare slabs gain in DFT. Band edges are those of the unstrained bulk crystals in HSE06, plus any spin–orbit shift from r²SCAN in VASP, lined up by the atoms' potentials in each slab's middle, and followed to the interface along any field there.", "check_against_measurements": {"summary": "The valence offsets were compared with published measurements on 103 pairs, whatever face was measured, and the conduction offsets on 40, many of them derived from measured gaps. They were 0.91 and 0.93 eV off (root mean square). Half of the valence offsets were within 0.38 eV, but 19 missed by over 1 eV, and the worst by 3.9 eV. Sorted afterwards, those with a face that is said to be made neutral by a partly filled plane, or with a warning of a field, did no better than predicting no change, and those with a gap of over 6 eV were about 1.2 eV off. The work and the dipole are unchecked. About a fifth of the library was added after this comparison: most of its magnets, ordered alloys and semimetals, every crystal of over 24 atoms, and those with Pr, Nd or a noble gas.", "properties": {"valence offset": {"bar": "missed, with a mean error in a change of 0.92 eV, against a bar of 0.35 and 1.76 for predicting no change", "least_change_taken_as_resolved": "0.95 eV"}, "conduction offset": {"bar": "missed, with a mean error in a change of 0.70 eV, against a bar of 0.35 and 1.42 for predicting no change", "least_change_taken_as_resolved": "0.95 eV"}}}, "known_limit": "Our DFT code often warns that a k-mesh, which is shifted off Γ, lacks the crystal's symmetry. For 107 bulk crystals with that warning, the HSE06 gaps were within 0.1 eV of VASP's. Its effect on the slabs is untested.", "warnings": ["Nothing tests how far the two crystals would react in time, or whether this interface could be grown. Other faces, endings or oxygen contents can give very different values."], "caution": "Some of these results are doubtful; see the notes after them.", "substrate": {"formula": "Sc2Te3", "space_group": "Fddd", "lattice_lengths_A": [8.261, 11.688, 24.725], "face": "(001)", "cells_in_the_ending": 1, "outer_planes_before_relaxing": "ScTe₂, Sc₂Te₂ at 2.1 Å", "on_the_relaxed_bare_face": "each element's outermost atom lies at a depth of 0.0 Å for Te and 0.5 Å for Sc", "hse06_gap_eV": 0.33, "r2scan_rvv10_gap_without_spin_orbit_coupling_eV": 0.25, "spin_orbit_coupling_included": true, "bare_ionisation_energy_eV": 4.74, "bare_electron_affinity_eV": 4.41}, "film": {"formula": "SrF2", "space_group": "Fm-3m", "lattice_lengths_A": [5.774, 5.774, 5.774], "face": "(110)", "cells_in_the_ending": 1, "outer_planes_before_relaxing": "SrF₂, SrF₂ at 2.0 Å", "on_the_relaxed_bare_face": "each element's outermost atom lies at a depth of 0.0 Å for F and 0.1 Å for Sr", "note": "The lattice lengths are the unstrained crystal's, and the bare levels the strained film's.", "hse06_gap_eV": 9.07, "r2scan_rvv10_gap_without_spin_orbit_coupling_eV": 7.5, "spin_orbit_coupling_included": true, "bare_ionisation_energy_eV": 8.61, "bare_electron_affinity_eV": -0.47}, "fit": "2 cells of SrF₂(110) on 1 of Sc₂Te₃(001), with [1-12] along [110], in 48.3 Å² and 94 atoms; the film is strained by +1.2% and +1.2% in the plane and −1.0% along its normal", "values": {"valence_offset_eV": -6.44, "conduction_offset_eV": 2.3, "work_of_separation_J_per_m2": 0.63, "shortest_distance_across_A": 1.95, "interface_dipole_eV": -2.57, "alignment": "straddling (type I), with the lower conduction edge in Sc₂Te₃ and the higher valence edge in Sc₂Te₃"}, "standard_errors": {}, "definitions": {"valence_offset_eV": "The film's valence edge less the substrate's.", "conduction_offset_eV": "The film's conduction edge less the substrate's.", "work_of_separation_J_per_m2": "The energy to part the interface into two relaxed slabs, with the film still strained.", "shortest_distance_across_A": "The shortest distance between an atom of the substrate and one of the film.", "interface_dipole_eV": "How far joining raises the film's levels against the substrate's, from where a common vacuum level puts them."}, "search": ["the learned potential PET-MAD, with D3's dispersion, relaxed 32 placings, and has a work of separation of 0.70 J/m² for this one", "Sc₂Te₃ ends, before relaxing and in one cell of its face, in ScTe₂, Sc₂Te₂ at 2.1 Å", "SrF₂ ends, before relaxing and in one cell of its face, in SrF₂, SrF₂ at 2.0 Å"], "other_endings": [], "bonding": "shortest distance across 1.95 Å (F–Sc, the film's atom first); contacts within 1.17 times their covalent radii and 0.7 Å of both atoms' shortest: F–Sc 2.1 per nm² at 1.95 Å, Sr–Te 4.1 per nm² at 3.31–3.33 Å", "structure": {"cell_A": [[7.156, 0.0, 0.0], [2.388, 6.746, 0.0], [0.0, 0.0, 56.0]], "symbols": "Te Te Sc Sc Te Te Sc Sc Te Te Te Te Sc Sc Te Te Sc Sc Te Te Te Te Sc Sc Te Te Sc Sc Te Te Te Te Sc Sc Te Te Sc Sc Te Te Sr F F Sr F F Sr F F Sr F F Sr F F Sr F F Sr F F Sr F F Sr F F Sr F F Sr F F Sr F F Sr F F Sr F F Sr F F Sr F F Sr F F Sr F F", "substrate_atoms": 40, "positions_from_the_learned_potential_A": [[7.02, 4.97, 7.05], [2.53, 1.78, 7.05], [4.77, 3.38, 7.6], [3.58, 0.0, 9.09], [6.02, 1.58, 9.3], [3.52, 5.17, 9.3], [8.35, 3.37, 9.09], [4.77, 3.38, 11.29], [2.4, 1.71, 11.22], [7.15, 5.04, 11.22], [3.58, 5.06, 13.3], [5.96, 1.69, 13.3], [1.19, 3.37, 13.32], [4.77, 3.37, 15.34], [7.14, 5.08, 15.35], [2.4, 1.66, 15.35], [2.39, 6.75, 15.36], [1.19, 3.37, 17.38], [5.96, 1.69, 17.41], [3.58, 5.06, 17.41], [2.39, 1.69, 19.48], [7.16, 5.06, 19.48], [0.0, -0.0, 19.5], [8.35, 3.37, 21.52], [3.6, 5.03, 21.53], [5.95, 1.71, 21.53], [5.97, 6.75, 21.54], [0.0, -0.0, 23.56], [7.16, 5.06, 23.59], [2.39, 1.69, 23.59], [5.95, 1.68, 25.61], [3.59, 5.06, 25.61], [5.96, 6.74, 25.67], [0.0, 0.0, 27.68], [2.39, 1.67, 27.75], [7.21, 4.95, 27.63], [4.75, 3.35, 27.69], [6.07, 6.59, 29.63], [3.6, 5.08, 29.7], [5.95, 1.69, 29.68], [5.14, 1.04, 48.82], [5.05, 3.5, 48.95], [7.62, 5.32, 48.95], [6.33, 4.41, 47.03], [1.55, 3.56, 46.94], [6.34, 1.89, 46.93], [5.13, 1.04, 44.92], [5.13, 3.57, 44.96], [7.53, 5.26, 44.96], [6.33, 4.41, 42.92], [1.55, 3.57, 42.92], [6.34, 1.89, 42.92], [5.14, 1.04, 40.9], [5.13, 3.57, 40.9], [7.53, 5.26, 40.9], [6.33, 4.41, 38.88], [1.55, 3.57, 38.88], [6.34, 1.89, 38.88], [5.15, 1.04, 36.88], [5.12, 3.56, 36.87], [7.55, 5.27, 36.88], [6.33, 4.41, 34.93], [1.54, 3.72, 34.7], [6.39, 1.95, 34.91], [5.16, 1.21, 32.88], [5.27, 3.62, 32.92], [6.52, 6.19, 31.48], [2.75, 4.41, 48.82], [0.28, 0.13, 48.95], [2.85, 1.94, 48.95], [1.56, 1.04, 47.03], [3.93, 0.19, 46.94], [3.96, 5.26, 46.93], [2.75, 4.41, 44.92], [0.36, 0.19, 44.96], [2.76, 1.89, 44.96], [1.56, 1.04, 42.92], [3.93, 0.19, 42.92], [3.95, 5.26, 42.92], [2.75, 4.41, 40.9], [0.35, 0.19, 40.9], [2.76, 1.89, 40.9], [1.56, 1.04, 38.88], [3.93, 0.19, 38.88], [3.95, 5.26, 38.88], [2.75, 4.43, 36.87], [0.37, 0.19, 36.83], [2.75, 1.9, 36.76], [1.55, 1.03, 34.75], [4.03, 0.14, 34.76], [4.04, 5.27, 34.89], [3.02, 4.37, 32.87], [2.39, 6.65, 33.1], [2.84, 1.97, 32.86]], "relaxed_positions_A": [[7.02, 4.97, 7.05], [2.53, 1.78, 7.05], [4.77, 3.38, 7.6], [3.58, 0.0, 9.09], [6.02, 1.58, 9.3], [3.52, 5.17, 9.3], [8.35, 3.37, 9.09], [4.77, 3.38, 11.29], [2.4, 1.71, 11.22], [7.15, 5.04, 11.22], [3.58, 5.06, 13.3], [5.96, 1.69, 13.3], [1.19, 3.37, 13.32], [4.77, 3.37, 15.34], [7.14, 5.08, 15.35], [2.4, 1.66, 15.35], [2.39, 6.75, 15.36], [1.19, 3.37, 17.38], [5.96, 1.69, 17.41], [3.58, 5.06, 17.41], [2.39, 1.69, 19.48], [7.16, 5.06, 19.48], [0.0, 0.0, 19.5], [8.35, 3.37, 21.52], [3.6, 5.03, 21.53], [5.95, 1.71, 21.53], [5.97, 6.75, 21.54], [0.0, 0.0, 23.56], [7.16, 5.06, 23.59], [2.39, 1.69, 23.59], [5.96, 1.68, 25.62], [3.6, 5.06, 25.62], [5.97, 6.74, 25.66], [0.02, 0.0, 27.68], [2.41, 1.67, 27.77], [7.23, 4.95, 27.64], [4.77, 3.34, 27.7], [6.09, 6.59, 29.63], [3.62, 5.08, 29.7], [5.97, 1.69, 29.7], [5.13, 1.05, 48.82], [5.04, 3.52, 48.95], [7.61, 5.33, 48.96], [6.32, 4.43, 47.03], [1.54, 3.57, 46.94], [6.34, 1.9, 46.94], [5.13, 1.06, 44.92], [5.13, 3.58, 44.96], [7.52, 5.28, 44.96], [6.32, 4.43, 42.92], [1.54, 3.58, 42.92], [6.33, 1.91, 42.92], [5.13, 1.06, 40.9], [5.12, 3.58, 40.9], [7.53, 5.28, 40.9], [6.32, 4.43, 38.88], [1.54, 3.58, 38.88], [6.33, 1.91, 38.88], [5.14, 1.05, 36.87], [5.11, 3.57, 36.89], [7.54, 5.28, 36.9], [6.33, 4.43, 34.93], [1.53, 3.72, 34.73], [6.38, 1.97, 34.94], [5.14, 1.22, 32.9], [5.23, 3.62, 32.97], [6.45, 6.25, 31.52], [2.75, 4.42, 48.82], [0.27, 0.15, 48.95], [2.84, 1.96, 48.96], [1.55, 1.05, 47.03], [3.92, 0.2, 46.94], [3.95, 5.28, 46.94], [2.74, 4.43, 44.92], [0.35, 0.21, 44.96], [2.75, 1.9, 44.96], [1.55, 1.06, 42.92], [3.93, 0.21, 42.92], [3.95, 5.28, 42.92], [2.74, 4.43, 40.9], [0.35, 0.21, 40.9], [2.75, 1.91, 40.9], [1.55, 1.06, 38.88], [3.93, 0.21, 38.88], [3.95, 5.28, 38.88], [2.74, 4.44, 36.86], [0.36, 0.2, 36.86], [2.74, 1.91, 36.79], [1.53, 1.04, 34.76], [4.02, 0.15, 34.8], [4.03, 5.28, 34.91], [3.0, 4.38, 32.87], [2.33, 6.64, 33.21], [2.83, 1.99, 32.94]], "largest_force_eV_per_A": 0.067}, "notes_on_the_results": {"warnings": ["r²SCAN all but closes Sc₂Te₃'s gap, so its edges are less sure.", "The joined cell has rearranged, moving an atom of F in SrF₂ by 1.9 Å, and another search could end elsewhere.", "The crystals have begun to react or mix, and the values include that. These atoms have lost at least half of their shortest bonds to their own crystal, and are bonded to the other: 1 F of SrF₂ (from Sr to Sc)."]}, "run_times": ["structure search with the learned potential PET-MAD and D3 (94 atoms): 199 s on 16 vCPUs (AMD EPYC).", "r²SCAN+rVV10 potentials and edges of a bulk crystal in our DFT code, 2 runs (3 to 20 atoms): 8 to 26 s each on 16 vCPUs (Intel Xeon).", "HSE06 band edges of a bulk crystal in our DFT code (20 atoms): 36 s on 60 vCPUs (AMD EPYC).", "HSE06 band edges of a bulk crystal in our DFT code (3 atoms): 9 s on 16 vCPUs (Intel Xeon).", "r²SCAN+rVV10 relaxation of a slab in our DFT code, 3 runs (40 to 94 atoms): 50 to 526 s each on 16 vCPUs (AMD EPYC).", "r²SCAN+rVV10 single point of a slab in our DFT code, 3 runs (40 to 94 atoms): 34 to 303 s each on 16 vCPUs (AMD EPYC, Intel Xeon)."]}